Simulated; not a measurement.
{"series": "Light impurities in Ag, at vacancies", "what_changes": "the guest", "about": "These values are gathered from the members' own records, and the series may have further members that aren't given here. A pair of members is compared in the methods that have both. The methods disagree on it if two put it in opposite orders, each by more than any stated margin, and it's otherwise too close to tell if one is within that margin. Signs are counted likewise. A percentage is null where the mean size is within the margin. Agreement between methods doesn't show that they're right.", "quantities": [{"quantity": "the static solution energy from the guest's element, with the removed atom going to its own pure element, in eV", "methods_and_checks": [{"for": ["H"], "about": "Calculated in VASP, in an ideal crystal, at r²SCAN's structures, which began from learned potentials' searches. The other methods are single points. A check against measurements of hydrogen in metals met our marks for the heats of solution, solubilities and vacancies' binding or dissociation energies."}, {"for": ["C", "N", "O"], "about": "Calculated in VASP, in an ideal crystal, at r²SCAN's structures, which began from learned potentials' searches. The other methods are single points. A check against measurements of B, C, N or O in metals missed our marks for the heats of solution."}, {"for": ["F", "Cl"], "about": "Calculated in VASP, in an ideal crystal, at r²SCAN's structures, which began from learned potentials' searches. The other methods are single points. We found no sound measurement for this sort of guest and host, so these values are unchecked."}], "members": [{"member": "H", "note": "The guest's element is taken as H₂ gas.", "r²SCAN": 1.32, "r²SCAN+rVV10": 1.4, "PBEsol": 1.19, "RPBE": 1.32}, {"member": "C", "note": "The guest's element is taken as diamond, which is not its standard state. The guest is hardly bound, or repelled, at the places tried near that vacancy, and one further off may bind it more.", "r²SCAN": 4.86, "r²SCAN+rVV10": 4.99, "PBEsol": 4.73, "RPBE": 4.54}, {"member": "N", "note": "The guest's element is taken as N₂ gas. The guest is hardly bound, or repelled, at the places tried near that vacancy, and one further off may bind it more.", "r²SCAN": 3.89, "r²SCAN+rVV10": 3.89, "PBEsol": 3.73, "RPBE": 4.03}, {"member": "O", "note": "The guest's element is taken as O₂ gas.", "r²SCAN": 0.47, "r²SCAN+rVV10": 0.43, "PBEsol": 0.56, "RPBE": 0.79}, {"member": "F", "note": "The guest's element is taken as F₂ gas. Its own record lists a doubt.", "r²SCAN": -1.73, "r²SCAN+rVV10": -1.74, "PBEsol": -1.28, "RPBE": -1.36}, {"member": "Cl", "note": "The guest's element is taken as Cl₂ gas.", "r²SCAN": -0.03, "r²SCAN+rVV10": -0.15, "PBEsol": 0.13, "RPBE": 0.36}], "agreement": {"margin": 0.03, "all methods": {"on_each_member's_sign": {"agree": 5, "disagree": 1}, "on_each_pair's_order": {"agree": 15, "disagree": 0}}, "r²SCAN+rVV10 against r²SCAN": {"on_each_member's_sign": {"agree": 5, "disagree": 0, "too_close_to_tell": 1}, "on_each_pair's_order": {"agree": 15, "disagree": 0}, "mean_difference": 0.00667, "mean_absolute_difference_as_percent_of_the_mean_size": 3.1, "mean_absolute_difference_in_changes_between_members_as_percent_of_their_mean_size": 3.6}, "PBEsol against r²SCAN": {"on_each_member's_sign": {"agree": 5, "disagree": 0, "too_close_to_tell": 1}, "on_each_pair's_order": {"agree": 15, "disagree": 0}, "mean_difference": 0.0467, "mean_absolute_difference_as_percent_of_the_mean_size": 9.1, "mean_absolute_difference_in_changes_between_members_as_percent_of_their_mean_size": 9.1}, "RPBE against r²SCAN": {"on_each_member's_sign": {"agree": 5, "disagree": 0, "too_close_to_tell": 1}, "on_each_pair's_order": {"agree": 15, "disagree": 0}, "mean_difference": 0.15, "mean_absolute_difference_as_percent_of_the_mean_size": 12.5, "mean_absolute_difference_in_changes_between_members_as_percent_of_their_mean_size": 10.6}}}, {"quantity": "the static binding energy of an interstitial guest to the vacancy, positive where they attract, in eV", "methods_and_checks": [{"for": ["H"], "about": "Calculated in VASP, in an ideal crystal, at r²SCAN's structures, which began from learned potentials' searches. The other methods are single points. A check against measurements of hydrogen in metals met our marks for the heats of solution, solubilities and vacancies' binding or dissociation energies."}, {"for": ["C", "N", "O"], "about": "Calculated in VASP, in an ideal crystal, at r²SCAN's structures, which began from learned potentials' searches. The other methods are single points. A check against measurements of B, C, N or O in metals missed our marks for the heats of solution."}, {"for": ["F", "Cl"], "about": "Calculated in VASP, in an ideal crystal, at r²SCAN's structures, which began from learned potentials' searches. The other methods are single points. We found no sound measurement for this sort of guest and host, so these values are unchecked."}], "members": [{"member": "H", "r²SCAN": 0.21, "r²SCAN+rVV10": 0.21, "PBEsol": 0.16, "RPBE": 0.2}, {"member": "C", "note": "The guest is hardly bound, or repelled, at the places tried near that vacancy, and one further off may bind it more.", "r²SCAN": 0.07, "r²SCAN+rVV10": 0.05, "PBEsol": 0.01, "RPBE": 0.06}, {"member": "N", "note": "The guest is hardly bound, or repelled, at the places tried near that vacancy, and one further off may bind it more.", "r²SCAN": 0.09, "r²SCAN+rVV10": 0.11, "PBEsol": 0.14, "RPBE": 0.08}, {"member": "O", "r²SCAN": 0.41, "r²SCAN+rVV10": 0.51, "PBEsol": 0.66, "RPBE": 0.3}, {"member": "F", "note": "Its own record lists a doubt.", "r²SCAN": 1.27, "r²SCAN+rVV10": 1.42, "PBEsol": 1.6, "RPBE": 1.1}, {"member": "Cl", "r²SCAN": 2.87, "r²SCAN+rVV10": 3.12, "PBEsol": 3.19, "RPBE": 2.35}], "agreement": {"margin": 0.03, "all methods": {"on_each_member's_sign": {"agree": 5, "disagree": 0, "too_close_to_tell": 1}, "on_each_pair's_order": {"agree": 13, "disagree": 0, "too_close_to_tell": 2}}, "r²SCAN+rVV10 against r²SCAN": {"on_each_member's_sign": {"agree": 6, "disagree": 0}, "on_each_pair's_order": {"agree": 14, "disagree": 0, "too_close_to_tell": 1}, "mean_difference": 0.0833, "mean_absolute_difference_as_percent_of_the_mean_size": 11.0, "mean_absolute_difference_in_changes_between_members_as_percent_of_their_mean_size": 10.6}, "PBEsol against r²SCAN": {"on_each_member's_sign": {"agree": 5, "disagree": 0, "too_close_to_tell": 1}, "on_each_pair's_order": {"agree": 13, "disagree": 0, "too_close_to_tell": 2}, "mean_difference": 0.14, "mean_absolute_difference_as_percent_of_the_mean_size": 21.5, "mean_absolute_difference_in_changes_between_members_as_percent_of_their_mean_size": 18.4}, "RPBE against r²SCAN": {"on_each_member's_sign": {"agree": 6, "disagree": 0}, "on_each_pair's_order": {"agree": 14, "disagree": 0, "too_close_to_tell": 1}, "mean_difference": -0.138, "mean_absolute_difference_as_percent_of_the_mean_size": 16.9, "mean_absolute_difference_in_changes_between_members_as_percent_of_their_mean_size": 17.6}}}]}